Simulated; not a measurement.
{"series": "Reactions of CuCp in the gas: oxidative addition", "what_changes": "the other molecule", "about": "These values are gathered from the members' own records, and the series may have further members that aren't given here. A pair of members is compared in the methods that have both. The methods disagree on it if two put it in opposite orders, each by more than any stated margin, and it's otherwise too close to tell if one is within that margin. Signs are counted likewise. A percentage is null where the mean size is within the margin. Agreement between methods doesn't show that they're right.", "quantities": [{"quantity": "the reaction's enthalpy at 298 K, in kJ/mol", "methods_and_checks": ["Single points in def2-TZVPD in PySCF, on ωB97X-D3(BJ) structures (or in a few cases ωB97X-V's) that the learned potential OrbMol-v2 proposed, with harmonic thermal terms. Each is one reaction of free molecules in the gas, which was listed by rule, and the pair may react faster in another way. Against measurements on small molecules, ωB97M-V missed three of our five marks. Its reaction enthalpies are off by 7 kJ/mol on average (8%) in 27 cases with no transition metal, which passed, and by 20 (24%) in 14 with one, which missed. Its 16 rates of abstraction are off threefold on average, which passed. Its 12 other rates are off twentyfold, and their changes between like cases by 106%, which missed. The worst are its only two of transition metals: Ti(NMe2)4 with NH3 is ten million times too slow, for no known reason, and Fe(CO)4 with H2, which changes spin, 20,000 times too fast. Its 20 activation energies are off by 7 kJ/mol (42%), which missed. In that order CCSD(T), which lacks that Ti case, is off by 6%, 16%, elevenfold, eightfold and 21%. Four more cases have no calculated rate. Nearly all the rates are of silanes and germanes, and none is of Mo, W, Ru, Rh or Ir, nor of an exchange between centres, a silylation, an addition to an oxo or a transfer of O."], "members": [{"member": "CuCp + CH3CH2I → Cu(C2H5)CpI (Cp is cyclopentadienyl, C5H5)", "note": "Its own record has doubts.", "ωB97M-V": -75.6, "PW6B95-D3(BJ)": -95.6, "PBE0-D3(BJ)": -106.8, "r²SCAN-D4": -169.2}, {"member": "CuCp + CH3OH → CuH(CH3O)Cp (Cp is cyclopentadienyl, C5H5)", "note": "Its own record has doubts.", "ωB97M-V": 82.2, "PW6B95-D3(BJ)": 69.9, "PBE0-D3(BJ)": 57.6, "r²SCAN-D4": -19.5}, {"member": "CuCp + H2O → CuHCp(OH) (Cp is cyclopentadienyl, C5H5)", "note": "Its own record has doubts.", "ωB97M-V": 81.0, "PW6B95-D3(BJ)": 70.2, "PBE0-D3(BJ)": 58.8, "r²SCAN-D4": -15.7}, {"member": "CuCp + N2H4 → Cu(NH2)2Cp (Cp is cyclopentadienyl, C5H5)", "note": "Its own record has doubts.", "ωB97M-V": -25.1, "PW6B95-D3(BJ)": -43.9, "PBE0-D3(BJ)": -53.5, "r²SCAN-D4": -143.1}, {"member": "CuCp + Si2H6 → Cu(SiH3)2Cp (Cp is cyclopentadienyl, C5H5)", "note": "Its own record has doubts.", "ωB97M-V": -108.1, "PW6B95-D3(BJ)": -113.5, "PBE0-D3(BJ)": -122.7, "r²SCAN-D4": -168.9}, {"member": "CuCp + SiH2Cl2 → Cu(SiH2Cl)CpCl (Cp is cyclopentadienyl, C5H5)", "note": "Its own record has doubts.", "ωB97M-V": -29.9, "PW6B95-D3(BJ)": -47.6, "PBE0-D3(BJ)": -56.6, "r²SCAN-D4": -103.0}], "agreement": {"margin": 4.0, "all methods": {"on_each_member's_sign": {"agree": 4, "disagree": 2}, "on_each_pair's_order": {"agree": 12, "disagree": 1, "too_close_to_tell": 2}}, "PW6B95-D3(BJ) against ωB97M-V": {"on_each_member's_sign": {"agree": 6, "disagree": 0}, "on_each_pair's_order": {"agree": 13, "disagree": 0, "too_close_to_tell": 2}, "mean_difference": -14.2, "mean_absolute_difference_as_percent_of_the_mean_size": 21.1, "mean_absolute_difference_in_changes_between_members_as_percent_of_their_mean_size": 7.2}, "PBE0-D3(BJ) against ωB97M-V": {"on_each_member's_sign": {"agree": 6, "disagree": 0}, "on_each_pair's_order": {"agree": 13, "disagree": 0, "too_close_to_tell": 2}, "mean_difference": -24.6, "mean_absolute_difference_as_percent_of_the_mean_size": 36.8, "mean_absolute_difference_in_changes_between_members_as_percent_of_their_mean_size": 7.3}, "r²SCAN-D4 against ωB97M-V": {"on_each_member's_sign": {"agree": 4, "disagree": 2}, "on_each_pair's_order": {"agree": 12, "disagree": 1, "too_close_to_tell": 2}, "mean_difference": -90.6, "mean_absolute_difference_as_percent_of_the_mean_size": 135.3, "mean_absolute_difference_in_changes_between_members_as_percent_of_their_mean_size": 26.3}}}, {"quantity": "the enthalpy of the fastest path's highest saddle over the free reactants at 298 K, in kJ/mol", "methods_and_checks": ["Single points in def2-TZVPD in PySCF, on ωB97X-D3(BJ) structures (or in a few cases ωB97X-V's) that the learned potential OrbMol-v2 proposed, with harmonic thermal terms. Each is one reaction of free molecules in the gas, which was listed by rule, and the pair may react faster in another way. Against measurements on small molecules, ωB97M-V missed three of our five marks. Its reaction enthalpies are off by 7 kJ/mol on average (8%) in 27 cases with no transition metal, which passed, and by 20 (24%) in 14 with one, which missed. Its 16 rates of abstraction are off threefold on average, which passed. Its 12 other rates are off twentyfold, and their changes between like cases by 106%, which missed. The worst are its only two of transition metals: Ti(NMe2)4 with NH3 is ten million times too slow, for no known reason, and Fe(CO)4 with H2, which changes spin, 20,000 times too fast. Its 20 activation energies are off by 7 kJ/mol (42%), which missed. In that order CCSD(T), which lacks that Ti case, is off by 6%, 16%, elevenfold, eightfold and 21%. Four more cases have no calculated rate. Nearly all the rates are of silanes and germanes, and none is of Mo, W, Ru, Rh or Ir, nor of an exchange between centres, a silylation, an addition to an oxo or a transfer of O."], "members": [{"member": "CuCp + CH3CH2I → Cu(C2H5)CpI (Cp is cyclopentadienyl, C5H5)", "note": "Its own record has doubts.", "ωB97M-V": -24.6, "PW6B95-D3(BJ)": -41.9, "PBE0-D3(BJ)": -48.9, "r²SCAN-D4": -93.5}, {"member": "CuCp + CH3OH → CuH(CH3O)Cp (Cp is cyclopentadienyl, C5H5)", "note": "Its own record has doubts.", "ωB97M-V": 94.6, "PW6B95-D3(BJ)": 83.9, "PBE0-D3(BJ)": 71.5, "r²SCAN-D4": 0.3}, {"member": "CuCp + H2O → CuHCp(OH) (Cp is cyclopentadienyl, C5H5)", "note": "Its own record has doubts.", "ωB97M-V": 96.6, "PW6B95-D3(BJ)": 86.3, "PBE0-D3(BJ)": 74.7, "r²SCAN-D4": 6.2}, {"member": "CuCp + Si2H6 → Cu(SiH3)2Cp (Cp is cyclopentadienyl, C5H5)", "note": "Its own record has doubts.", "ωB97M-V": -80.9, "PW6B95-D3(BJ)": -91.8, "PBE0-D3(BJ)": -99.0, "r²SCAN-D4": -131.3}, {"member": "CuCp + SiH2Cl2 → Cu(SiH2Cl)CpCl (Cp is cyclopentadienyl, C5H5)", "note": "Its own record has doubts.", "ωB97M-V": -29.2, "PW6B95-D3(BJ)": -46.0, "PBE0-D3(BJ)": -54.3, "r²SCAN-D4": -96.6}], "agreement": {"margin": 4.0, "all methods": {"on_each_member's_sign": {"agree": 4, "disagree": 0, "too_close_to_tell": 1}, "on_each_pair's_order": {"agree": 8, "disagree": 0, "too_close_to_tell": 2}}, "PW6B95-D3(BJ) against ωB97M-V": {"on_each_member's_sign": {"agree": 5, "disagree": 0}, "on_each_pair's_order": {"agree": 9, "disagree": 0, "too_close_to_tell": 1}, "mean_difference": -13.2, "mean_absolute_difference_as_percent_of_the_mean_size": 20.3, "mean_absolute_difference_in_changes_between_members_as_percent_of_their_mean_size": 4.2}, "PBE0-D3(BJ) against ωB97M-V": {"on_each_member's_sign": {"agree": 5, "disagree": 0}, "on_each_pair's_order": {"agree": 9, "disagree": 0, "too_close_to_tell": 1}, "mean_difference": -22.5, "mean_absolute_difference_as_percent_of_the_mean_size": 34.5, "mean_absolute_difference_in_changes_between_members_as_percent_of_their_mean_size": 3.4}, "r²SCAN-D4 against ωB97M-V": {"on_each_member's_sign": {"agree": 4, "disagree": 0, "too_close_to_tell": 1}, "on_each_pair's_order": {"agree": 8, "disagree": 0, "too_close_to_tell": 2}, "mean_difference": -74.3, "mean_absolute_difference_as_percent_of_the_mean_size": 114.0, "mean_absolute_difference_in_changes_between_members_as_percent_of_their_mean_size": 23.1}}}]}